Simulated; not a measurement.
{"reaction": "Co(iPr-amd)2 + HCl → Co(iPr-amd)Cl + HiPr-amd", "what": "Protolysis in the gas: the Cl of HCl takes the place of iPr-amd on Co, and that leaves with its H.", "abbreviations": {"HiPr-amd": "N,N'-diisopropylacetamidine, C8H18N2", "iPr-amd": "N,N'-diisopropylacetamidinate, C8H17N2"}, "about": "One reaction of two uncharged molecules in the gas. The first is a precursor for atomic layer or chemical vapour deposition, a fragment of one or the product of its earlier exchanges, and the other a co-reactant, etchant, by-product or radical that it may meet. Such reactions run where doses overlap, and are only analogues of those on a surface. The reaction was listed by rule, so the same pair may react faster in another way, and its molecules may never have been made. Each is taken as a monomer, though some, such as BH3 and many of Al's, dimerise. Formulas show which atoms are joined, and no multiple bonds.", "method": {"program": "PySCF 2.15.1, in Gaussian basis sets with density fitting. Elements beyond Kr have scalar-relativistic core potentials, and lighter ones no relativity.", "search": "The learned potential OrbMol-v2 searched each molecule's shapes, conformers and spins. It sought the path from random guesses with the bonds half made, and by drawing the free molecules together, and followed each saddle down on both sides. Isomers of one complex are taken to interconvert freely.", "structures": "The lowest few forms of each molecule and the lowest path's saddles were relaxed in ωB97X-D3(BJ), in def2-TZVP with def2-SVP on C and H. So were that path's intermediates, and the reactants' complex and the deepest one where the potential binds them by over 34 kJ/mol, in one whole spin. That functional also gave the harmonic vibrations (by finite differences), the dipoles, the Mayer bond orders and the Hirshfeld charges, whose free atoms are spherical, spin-restricted Hartree–Fock ones.", "energies": "Single points on those structures in def2-TZVPD, with no counterpoise correction. ωB97M-V is the main method, and each molecule has the spin that is lowest in it. Open shells are unrestricted, and so is a singlet saddle, pair's complex or molecule with a partly filled d shell, where ωB97X-D3(BJ) finds that lower. Those states were tested for stability only in that functional, from which the others start. The d⁰ molecules of Cr, Ru and Os were tested too, unless a doubt says otherwise, but are taken as open shells only where all four functionals prefer that by 8 kJ/mol or more, since exact exchange favours it. Other singlet molecules are restricted and untested. r²SCAN has no exact exchange, and usually puts barriers too low. Spin–orbit coupling is left out, but for the levels of free O, OH and halogen atoms, which are from separate first-order PBE0 runs in our DFT code.", "thermal_terms": "Ideal gases at 1 bar, of rigid rotors with unscaled harmonic vibrations, each in one conformer. The entropy of modes under about 100 cm⁻¹ is damped by Grimme's formula. All the methods share these terms.", "rates": "Transition-state theory from the free reactants over each saddle, with Eckart's tunnelling. That is in series with their meeting, as hard spheres 5 Å across, and with the products' parting, by detailed balance with such a meeting (or for a single product, with its falling apart at kT/h). They're forward rates, in the limit of high pressure, with any complex in a steady state. An error of 10 kJ/mol changes one eightfold at 300 °C. The shared entropies' error can be tenfold too, and isn't in the spread."}, "known_errors": ["Against measurements on small molecules, ωB97M-V missed three of our five marks. Its reaction enthalpies are off by 7 kJ/mol on average (8%) in 27 cases with no transition metal, which passed, and by 20 (24%) in 14 with one, which missed. Its 16 rates of abstraction are off threefold on average, which passed. Its 12 other rates are off twentyfold, and their changes between like cases by 106%, which missed. The worst are its only two of transition metals: Ti(NMe2)4 with NH3 is ten million times too slow, for no known reason, and Fe(CO)4 with H2, which changes spin, 20,000 times too fast. Its 20 activation energies are off by 7 kJ/mol (42%), which missed. In that order CCSD(T), which lacks that Ti case, is off by 6%, 16%, elevenfold, eightfold and 21%. Four more cases have no calculated rate. Nearly all the rates are of silanes and germanes, and none is of Mo, W, Ru, Rh or Ir, nor of an exchange between centres, a silylation, an addition to an oxo or a transfer of O.", "In 47 random cases with a rate, most of them small, a separate search from other random starts gave one over ten times higher in 1 (2%), by 300,000 times, and over ten times lower in 2.", "DFT refines only the potential's lowest saddle for a stage, unless that fails. "], "molecules": {"Co(iPr-amd)2": {"spin": "quartet", "reacting_bonds": ["Co–N 2.03 Å, order 0.55; summed over that group's 2 donor atoms, 1.08"], "charges_e": ["Co +0.34"], "dipole_D": 0.41, "symmetry_number": 1}, "HCl": {"spin": "singlet", "reacting_bonds": ["H–Cl 1.28 Å, order 0.99"], "dipole_D": 1.26, "symmetry_number": 1}, "Co(iPr-amd)Cl": {"spin": "quartet", "reacting_bonds": ["Co–Cl 2.15 Å, order 1.00"], "charges_e": ["Co +0.37"], "dipole_D": 6.24, "symmetry_number": 2}, "HiPr-amd": {"spin": "singlet", "reacting_bonds": ["H–N 1.01 Å, order 0.98"], "dipole_D": 2.27, "symmetry_number": 1}}, "reaction_enthalpy_at_298_K_kJ_mol": {"ωB97M-V": -25.8, "PW6B95-D3(BJ)": -28.5, "PBE0-D3(BJ)": -27.7, "r²SCAN-D4": -28.5, "range": "2.7 kJ/mol, 10% of their mean size", "signs": "agree"}, "of_which_zero_point_kJ_mol": 15.2, "reaction_entropy_at_298_K_J_mol_K": 51.0, "ωB97M-V_reaction_free_energy_at_1_bar_kJ_mol": {"100 °C": -45.5, "200 °C": -51.5, "300 °C": -57.5, "400 °C": -63.5}, "paths": [{"whole_spin": "quartet", "tries": 88, "path": "The lowest found. A lower one may exist.", "stages": [{"no_barrier": "On the potential the free reactants can fall together into the products' complex with no barrier. ωB97X-D3(BJ) single points at 20 places on that approach, from +9 to -172 kJ/mol over those molecules in their lowest spins, show none over 4 kJ/mol, though one between two of them wouldn't show, and that functional and basis tend to bind more than ωB97M-V does."}], "lowest_complexes_found": [{"what": "the products' complex", "enthalpy_over_the_free_reactants_at_298_K_kJ_mol": {"ωB97M-V": -155.2, "PW6B95-D3(BJ)": -154.2, "PBE0-D3(BJ)": -159.2, "r²SCAN-D4": -155.4, "range": "5.0 kJ/mol, 3% of their mean size", "signs": "agree"}, "entropy_at_298_K_J_mol_K": -160.8, "parting": ["Co–N 2.04 Å, order 0.48; summed over that group's 2 donor atoms, 0.51", "H–Cl 2.23 Å, order 0.17"], "forming": ["Co–Cl 2.26 Å, order 0.72", "H–N 1.02 Å, order 0.90"], "charge_on_the_first_reactants_atoms_e": 0.25, "spin_on_them": 2.91}]}], "rates": {"no_saddle": "The methods enter only by the reaction's free energy, so their agreement says nothing of the rate's error.", "°C": [100, 200, 300, 400], "log10_rate_constant_cm3_per_molecule_and_s": {"hard spheres": [-9.4, -9.4, -9.3, -9.3]}, "ωB97M-V_log10_chance_per_collision": [0.0, 0.0, 0.0, 0.0], "ωB97M-V_limited_at_300_°C_by": "the reactants' meeting, so this is only a ceiling, and the need to line up can make the real rate far lower"}, "doubts": ["Some of these results are doubtful; see the notes after them."], "notes_on_the_results": {"doubts": ["A quartet complex that the potential found has no finished relaxation in DFT, and isn't listed."]}, "run_times": ["search over shapes, conformers and spins, with the learned potential OrbMol-v2, 3 runs (28 to 55 atoms): 158 to 891 s each on 16 vCPUs (AMD EPYC).", "a molecule's relaxations in PySCF, with no result as it passed its time limit: 60,004 s on 32 vCPUs (AMD EPYC).", "ωB97X-D3(BJ) relaxations and vibrations, and single points in four functionals, in PySCF (55 atoms): 43,098 s on 60 vCPUs (AMD EPYC).", "search over shapes, conformers and spins, with the learned potential OrbMol-v2 (2 atoms): 10 s on 4 vCPUs (AMD EPYC).", "ωB97X-D3(BJ) relaxations and vibrations, and single points in four functionals, in PySCF (2 atoms): 8 s on 4 vCPUs (AMD EPYC).", "ωB97X-D3(BJ) relaxations and vibrations, and single points in four functionals, in PySCF (29 atoms): 10,719 s on 16 vCPUs (Intel Xeon).", "ωB97X-D3(BJ) relaxations and vibrations, and single points in four functionals, in PySCF (28 atoms): 2,157 s on 8 vCPUs (AMD EPYC).", "search for a reaction's path, with the learned potential OrbMol-v2 (57 atoms): 6,219 s on 16 vCPUs (AMD EPYC).", "ωB97X-D3(BJ) single points along a path, in PySCF (57 atoms): 32,990 s on 32 vCPUs (AMD EPYC).", "a complex's relaxation in PySCF, with no result as it passed its time limit, 2 runs: 60,004 s each on 32 vCPUs (AMD EPYC, Intel Xeon).", "ωB97X-D3(BJ) relaxation of a complex, its vibrations, and single points in four functionals, in PySCF (57 atoms): 45,191 s on 60 vCPUs (Intel Xeon).", "a complex's relaxation in PySCF, with no result as it passed its time limit: 60,004 s on 60 vCPUs (AMD EPYC)."]}